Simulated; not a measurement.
{"formula": "LuY15O24", "space_group": "C2", "property": "lattice thermal conductivity", "of": {"temperature_K": 600}, "method": {"name": "the phonons' Boltzmann equation with three-phonon, four-phonon and isotope scattering, and wave-like tunnelling between branches, on forces from r²SCAN", "program": "The DFT code, phono3py 4.13 and FourPhonon 1.3, with our own scripts for the force constants", "known_error": "In our test of r²SCAN near 300 K on 44 crystals that are bonded in three dimensions, it lay typically 13% above single crystals' measured values and 50% above polycrystals', and one in ten was off by a factor of 2."}, "notes": ["Lu and Y are ordered here on sites with like surroundings, over which a real sample may mix them at random. The conductivity is the ordered model's. Scattering by disorder is left out, so the disordered alloy's may be several times lower, above all where it mixes unlike masses.", "The conductivity is a mean over directions, for the perfect lattice as it is at 0 K, whether or not that survives to this temperature.", "The force constants were fitted to the forces in 142 randomly displaced supercells, with Born charges found by perturbation theory with r²SCAN.", "The strongest bonds set the cubic forces' share, which says little of a loosely held atom.", "The carriers' medians are weighted by the heat that each mode carries, and that of the free path needn't be the product of the other two. These medians follow whichever modes still carry the heat, so more scattering can raise them.", "Branches are counted from the lowest at each wavevector.", "The phonons' mesh has 150 wavevectors, and a listed mode's share of the heat is that of all its equivalent wavevectors together. The modes nearest Γ also stand for the longer waves that the mesh misses, so their shares, and those of the lowest frequencies, depend on the mesh.", "Tunnelling between branches is in the conductivity, and is left out of the shares of the heat and of the medians.", "An element's sites are numbered in the order in which the structure lists them.", "Wavevectors q are in the reciprocal axes of the conventional cell.", "The remaining notes are on the crystal's structure and ground state.", "The gap in r²SCAN is typically 20 to 30% too narrow, by our tests."], "structure": {"cell": {"a": 14.973, "b": 10.594, "c": 10.593, "beta": 134.95}, "sites": [["Lu", "2a", 0, 0.0005, 0], ["Y", "2a", 0, 0.4996, 0], ["Y", "2b", 0, 0.4345, 0.5], ["Y", "2b", 0, 0.9348, 0.5], ["Y", "4c", 0.0001, 0.2166, 0.2495], ["Y", "4c", 0.0008, 0.7181, 0.25], ["Y", "4c", 0.2169, 0.9677, 0.9676], ["Y", "4c", 0.218, 0.467, 0.4684], ["Y", "4c", 0.2496, 0.2166, 0.2816], ["Y", "4c", 0.2494, 0.7179, 0.2168], ["O", "4c", 0.0964, 0.8492, 0.9893], ["O", "4c", 0.0985, 0.0874, 0.7078], ["O", "4c", 0.0985, 0.3469, 0.2077], ["O", "4c", 0.0985, 0.5874, 0.4892], ["O", "4c", 0.1284, 0.0741, 0.2777], ["O", "4c", 0.1302, 0.358, 0.7821], ["O", "4c", 0.1298, 0.5773, 0.9779], ["O", "4c", 0.1301, 0.858, 0.479], ["O", "4c", 0.139, 0.1182, 0.0201], ["O", "4c", 0.1407, 0.315, 0.5203], ["O", "4c", 0.1413, 0.6185, 0.2615], ["O", "4c", 0.1411, 0.8153, 0.7622]], "relaxed_in": "r²SCAN", "starting_structure": "a guess, made by putting other elements into another crystal's structure, and relaxing or resizing it with learned potentials"}, "values": {"conductivity_W_per_m_K": 5.4, "conductivity_by_axis_W_per_m_K": {"a": 5.2, "b": 5.4, "c": 5.4}, "principal_conductivities_W_per_m_K": [5.2, 5.4, 5.8], "isotopically_pure_conductivity_W_per_m_K": 5.5, "conductivity_in_100_nm_grains_W_per_m_K": 3.6, "conductivity_by_axis_within_one_100_nm_grain_W_per_m_K": {"a": 3.4, "b": 3.6, "c": 3.6}, "frequency_below_which_heat_is_carried_in_100_nm_grains_cm-1": {"50%": 69, "90%": 172}, "percent_of_heat_by_the_lowest_three_branches_in_100_nm_grains": 69, "lattice_thermal_diffusivity_mm2_per_s": 2.1, "isochoric_heat_capacity_MJ_per_m3_K": 2.63, "heat_carriers": {"median_free_path_nm": 59, "median_speed_km_per_s": 3.3, "median_lifetime_ps": 13, "percent_of_heat_capacity_that_carries_half_the_heat": 0.41}, "frequency_below_which_heat_is_carried_cm-1": {"50%": 59, "90%": 127}, "percent_of_heat_by_frequency_cm-1": {"0 to 40": 24, "40 to 60": 28, "60 to 80": 22, "80 to 100": 10, "100 to 120": 4, "120 to 140": 3, "140 to 160": 1, "160 to 180": 2, "180 to 200": 1, "over 200": 4}, "percent_of_heat_by_branch": {"1": 30, "2": 24, "3": 26, "4": 2, "5": 2, "6": 1, "7 to 120": 15}, "modes_that_carry_the_most_heat": [{"branch": 3, "at": "q = (0, 1/5, 0)", "equivalent_wavevectors": 2, "frequency_cm-1": 41, "speed_km_per_s": 6.4, "lifetime_ps": 36, "percent_of_heat": 4.3}, {"branch": 3, "at": "q = (1/3, 0, −1/5)", "equivalent_wavevectors": 2, "frequency_cm-1": 51, "speed_km_per_s": 6.5, "lifetime_ps": 21, "percent_of_heat": 3.3}, {"branch": 3, "at": "q = (1/3, 1/5, −1/5)", "equivalent_wavevectors": 4, "frequency_cm-1": 66, "speed_km_per_s": 6.5, "lifetime_ps": 12, "percent_of_heat": 3.0}, {"branch": 1, "at": "q = (1/3, 0, −1/5)", "equivalent_wavevectors": 2, "frequency_cm-1": 25, "speed_km_per_s": 3.3, "lifetime_ps": 68, "percent_of_heat": 2.8}, {"branch": 3, "at": "q = (1/3, 0, 0)", "equivalent_wavevectors": 2, "frequency_cm-1": 68, "speed_km_per_s": 6.2, "lifetime_ps": 18, "percent_of_heat": 2.7}, {"branch": 1, "at": "q = (0, 0, 1/5)", "equivalent_wavevectors": 2, "frequency_cm-1": 29, "speed_km_per_s": 3.2, "lifetime_ps": 59, "percent_of_heat": 2.7}, {"branch": 3, "at": "q = (0, 1/5, 1/5)", "equivalent_wavevectors": 4, "frequency_cm-1": 74, "speed_km_per_s": 6.4, "lifetime_ps": 9.6, "percent_of_heat": 2.7}, {"branch": 3, "at": "q = (0, 0, 1/5)", "equivalent_wavevectors": 2, "frequency_cm-1": 59, "speed_km_per_s": 6.4, "lifetime_ps": 14, "percent_of_heat": 2.6}], "heat_capacity_weighted_anharmonic_linewidth_percent_of_frequency": 3.0, "cubic_forces_at_classical_thermal_displacements_percent_of_harmonic": 20, "four_phonon_percent_of_heat_carrying_phonons_scattering": 4, "tunnelling_percent_of_conductivity": 16}, "ground_state": {"method": "r²SCAN", "program": "dft", "energy_above_hull_meV_per_atom": 1, "magnetic_order": "none"}, "notes_on_the_results": {"notes": ["The direction of the lowest principal value lies 4° from a.", "The conductivity would be 4% higher without four-phonon scattering, and unchanged in the relaxation-time approximation.", "Our own correction for the longest sound waves, which phono3py's mesh samples poorly, gives 16% of the conductivity.", "The grains' walls are taken to scatter every phonon. The conductivity in grains includes 0.87 W/(m K) of tunnelling, which was calculated again with the walls' scattering added to the modes' widths. The values by axis within one grain include tunnelling.", "Tunnelling isn't calculated again for the mean values without four-phonon scattering and with one isotope of each element, but is held at 0.87 W/(m K).", "By the fitted force constants, the lowest optical mode at Γ is 108 cm⁻¹, with 75% of its kinetic energy on Y (29% on Y4 and 27% on Y5) and 18% on Lu; and the lowest mode of the waves that double the cell, at q = (1/2, 1/2, 1/2), is 67 cm⁻¹, with 61% of its kinetic energy on Y (10% on Y8), 24% on Lu and 15% on O. A mode can be low because its atoms are heavy, so these shares needn't show which atom is held most loosely.", "A separate calculation of its harmonic spectrum, by frozen waves, found no imaginary mode at its own wavevectors."]}, "run_times": {"this_property": ["Drawing of randomly displaced supercells: 9 s on 4 vCPUs (AMD EPYC).", "r²SCAN single point, 146 runs: from 11 s (120 atoms, 2 k-points) to 95 s (200 atoms, 4 k-points) on 16 vCPUs, summing to 73 min.", "r²SCAN DFPT permittivity and Born charges with their ground state (40 atoms, 24 k-points, further k-points of its own for the field's response): 41 s on 16 vCPUs (AMD EPYC).", "phono3py and FourPhonon, phonon Boltzmann transport with three-phonon scattering and randomly sampled four-phonon processes, after a fit of force constants to given forces (40 atoms, 150 three-phonon q-points): 59 min on 16 vCPUs (AMD EPYC).", "Together these used 35 vCPU-hours."]}}